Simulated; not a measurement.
{"formula": "Hf(SeO3)2", "space_group": "P2_1/c", "property": "infrared spectrum", "method": {"name": "r²SCAN, from the harmonic vibrations at Γ and the Born charges", "program": "dft", "known_error": "In our tests of r²SCAN on 200 measured infrared and Raman lines of 41 crystals, half of the frequencies were within 1.6% and nine in ten within 7%, soft ones worst, but no intensity was compared with a measurement."}, "notes": ["By symmetry, the optical modes are 12Ag + 12Bg, seen in Raman spectra alone; and 14Au + 13Bu, seen in infrared spectra alone.", "Only a few kinds of bond are examined in naming a mode's motion, so it may also stretch others.", "The lines are at their harmonic, transverse frequencies. Stability away from Γ wasn't calculated. Intensities are areas, averaged over directions and for a mole of the formula as it's written. A relative one has the largest as 100, and is null where symmetry forbids the line. Brackets give the direction of the field that is absorbed. Only the main shares of the kinetic energy are given.", "The values leave out spin–orbit coupling.", "The remaining notes are on the crystal's structure and ground state.", "The gap in r²SCAN is typically 20 to 30% too narrow, by our tests."], "caution": "Some of these results are doubtful; see the notes after them.", "structure": {"cell": {"a": 4.967, "b": 8.664, "c": 7.013, "beta": 110.53}, "sites": [["Hf", "2a", 0, 0, 0], ["Se", "4e", 0.351, 0.1337, 0.6651], ["O", "4e", 0.106, 0.0431, 0.7436], ["O", "4e", 0.241, 0.1802, 0.16], ["O", "4e", 0.3576, 0.6428, 0.6167]], "relaxed_in": "r²SCAN", "starting_structure": "a guess, made by putting other elements into another crystal's structure, and relaxing or resizing it with learned potentials"}, "values": {"infrared_active_lines": 27, "strongest_line_cm-1": 691, "its_intensity_km_per_mol": 2420, "total_intensity_km_per_mol": 8745, "highest_polar_longitudinal_frequency_cm-1": 916, "lines": [{"frequency_cm-1": 25, "symmetry": "Au (∥ b)", "relative_intensity": 0, "raman_active": false, "kinetic_energy": "Hf 48%, O 33%, Se 19%"}, {"frequency_cm-1": 51, "symmetry": "Ag", "relative_intensity": null, "raman_active": true, "kinetic_energy": "Se 62%, O 38%", "motion": "shifts SeO₃ groups"}, {"frequency_cm-1": 52, "symmetry": "Bg", "relative_intensity": null, "raman_active": true, "kinetic_energy": "O 92%", "motion": "turns SeO₃ groups"}, {"frequency_cm-1": 80, "symmetry": "Au (∥ b)", "relative_intensity": 0, "raman_active": false, "kinetic_energy": "Se 50%, Hf 27%, O 23%", "motion": "shifts SeO₃ groups"}, {"frequency_cm-1": 81, "symmetry": "Bu (⊥ b)", "relative_intensity": 1, "raman_active": false, "kinetic_energy": "Se 50%, O 30%, Hf 20%", "motion": "shifts SeO₃ groups"}, {"frequency_cm-1": 96, "symmetry": "Ag", "relative_intensity": null, "raman_active": true, "kinetic_energy": "O 75%, Se 25%"}, {"frequency_cm-1": 106, "symmetry": "Bg", "relative_intensity": null, "raman_active": true, "kinetic_energy": "O 62%, Se 38%"}, {"frequency_cm-1": 110, "symmetry": "Au (∥ b)", "relative_intensity": 0, "raman_active": false, "kinetic_energy": "O 58%, Se 39%", "motion": "shifts SeO₃ groups"}, {"frequency_cm-1": 136, "symmetry": "Bu (⊥ b)", "relative_intensity": 2, "raman_active": false, "kinetic_energy": "O 80%", "motion": "turns SeO₃ groups"}, {"frequency_cm-1": 139, "symmetry": "Bg", "relative_intensity": null, "raman_active": true, "kinetic_energy": "Se 69%, O 31%", "motion": "shifts SeO₃ groups"}, {"frequency_cm-1": 147, "symmetry": "Bu (⊥ b)", "relative_intensity": 1, "raman_active": false, "kinetic_energy": "O 43%, Hf 34%, Se 23%"}, {"frequency_cm-1": 150, "symmetry": "Au (∥ b)", "relative_intensity": 1, "raman_active": false, "kinetic_energy": "O 73%, Hf 25%", "motion": "turns SeO₃ groups"}, {"frequency_cm-1": 154, "symmetry": "Bg", "relative_intensity": null, "raman_active": true, "kinetic_energy": "Se 53%, O 47%", "motion": "shifts SeO₃ groups"}, {"frequency_cm-1": 157, "symmetry": "Bu (⊥ b)", "relative_intensity": 9, "raman_active": false, "kinetic_energy": "Hf 52%, O 37%"}, {"frequency_cm-1": 163, "symmetry": "Ag", "relative_intensity": null, "raman_active": true, "kinetic_energy": "Se 61%, O 39%"}, {"frequency_cm-1": 169, "symmetry": "Au (∥ b)", "relative_intensity": 4, "raman_active": false, "kinetic_energy": "Hf 73%, O 18%"}, {"frequency_cm-1": 190, "symmetry": "Au (∥ b)", "relative_intensity": 3, "raman_active": false, "kinetic_energy": "O 42%, Hf 34%, Se 24%"}, {"frequency_cm-1": 192, "symmetry": "Ag", "relative_intensity": null, "raman_active": true, "kinetic_energy": "O 77%, Se 23%"}, {"frequency_cm-1": 195, "symmetry": "Bu (⊥ b)", "relative_intensity": 5, "raman_active": false, "kinetic_energy": "Hf 55%, O 36%"}, {"frequency_cm-1": 262, "symmetry": "Au (∥ b)", "relative_intensity": 8, "raman_active": false, "kinetic_energy": "O 71%, Hf 17%"}, {"frequency_cm-1": 262, "symmetry": "Bg", "relative_intensity": null, "raman_active": true, "kinetic_energy": "O 75%, Se 25%"}, {"frequency_cm-1": 267, "symmetry": "Bu (⊥ b)", "relative_intensity": 11, "raman_active": false, "kinetic_energy": "O 86%", "motion": "turns SeO₃ groups"}, {"frequency_cm-1": 285, "symmetry": "Ag", "relative_intensity": null, "raman_active": true, "kinetic_energy": "O 65%, Se 35%", "motion": "turns SeO₃ groups"}, {"frequency_cm-1": 297, "symmetry": "Bu (⊥ b)", "relative_intensity": 20, "raman_active": false, "kinetic_energy": "O 53%, Hf 24%, Se 23%", "motion": "stretches Hf–O"}, {"frequency_cm-1": 301, "symmetry": "Au (∥ b)", "relative_intensity": 7, "raman_active": false, "kinetic_energy": "O 64%, Hf 18%, Se 18%"}, {"frequency_cm-1": 305, "symmetry": "Ag", "relative_intensity": null, "raman_active": true, "kinetic_energy": "O 86%"}, {"frequency_cm-1": 323, "symmetry": "Bg", "relative_intensity": null, "raman_active": true, "kinetic_energy": "O 65%, Se 35%"}, {"frequency_cm-1": 342, "symmetry": "Bu (⊥ b)", "relative_intensity": 10, "raman_active": false, "kinetic_energy": "O 84%, Se 16%", "motion": "bends SeO₃ groups"}, {"frequency_cm-1": 349, "symmetry": "Au (∥ b)", "relative_intensity": 0, "raman_active": false, "kinetic_energy": "O 86%", "motion": "bends SeO₃ groups"}, {"frequency_cm-1": 351, "symmetry": "Ag", "relative_intensity": null, "raman_active": true, "kinetic_energy": "O 82%, Se 18%", "motion": "bends SeO₃ groups"}, {"frequency_cm-1": 370, "symmetry": "Au (∥ b)", "relative_intensity": 0, "raman_active": false, "kinetic_energy": "O 74%, Se 19%", "motion": "bends SeO₃ groups"}, {"frequency_cm-1": 376, "symmetry": "Bu (⊥ b)", "relative_intensity": 0, "raman_active": false, "kinetic_energy": "O 72%, Se 21%", "motion": "bends SeO₃ groups"}, {"frequency_cm-1": 380, "symmetry": "Bg", "relative_intensity": null, "raman_active": true, "kinetic_energy": "O 80%, Se 20%", "motion": "bends SeO₃ groups"}, {"frequency_cm-1": 394, "symmetry": "Bg", "relative_intensity": null, "raman_active": true, "kinetic_energy": "O 99%", "motion": "bends SeO₃ groups"}, {"frequency_cm-1": 396, "symmetry": "Ag", "relative_intensity": null, "raman_active": true, "kinetic_energy": "O 93%", "motion": "bends SeO₃ groups"}, {"frequency_cm-1": 473, "symmetry": "Ag", "relative_intensity": null, "raman_active": true, "kinetic_energy": "O 77%, Se 23%", "motion": "bends SeO₃ groups"}, {"frequency_cm-1": 481, "symmetry": "Bu (⊥ b)", "relative_intensity": 12, "raman_active": false, "kinetic_energy": "O 75%, Se 20%", "motion": "bends SeO₃ groups"}, {"frequency_cm-1": 484, "symmetry": "Au (∥ b)", "relative_intensity": 7, "raman_active": false, "kinetic_energy": "O 74%, Se 23%", "motion": "bends SeO₃ groups"}, {"frequency_cm-1": 504, "symmetry": "Bg", "relative_intensity": null, "raman_active": true, "kinetic_energy": "O 82%, Se 18%", "motion": "bends SeO₃ groups"}, {"frequency_cm-1": 682, "symmetry": "Au (∥ b)", "relative_intensity": 92, "raman_active": false, "kinetic_energy": "O 83%, Se 16%", "motion": "stretches Se–O antisymmetrically"}, {"frequency_cm-1": 691, "symmetry": "Bu (⊥ b)", "relative_intensity": 100, "raman_active": false, "kinetic_energy": "O 83%, Se 17%", "motion": "stretches Se–O antisymmetrically"}, {"frequency_cm-1": 707, "symmetry": "Au (∥ b)", "relative_intensity": 14, "raman_active": false, "kinetic_energy": "O 84%, Se 16%", "motion": "stretches Se–O antisymmetrically"}, {"frequency_cm-1": 726, "symmetry": "Ag", "relative_intensity": null, "raman_active": true, "kinetic_energy": "O 86%", "motion": "stretches Se–O antisymmetrically"}, {"frequency_cm-1": 729, "symmetry": "Bg", "relative_intensity": null, "raman_active": true, "kinetic_energy": "O 85%", "motion": "stretches Se–O antisymmetrically"}, {"frequency_cm-1": 729, "symmetry": "Bu (⊥ b)", "relative_intensity": 35, "raman_active": false, "kinetic_energy": "O 84%, Se 16%", "motion": "stretches Se–O antisymmetrically"}, {"frequency_cm-1": 737, "symmetry": "Ag", "relative_intensity": null, "raman_active": true, "kinetic_energy": "O 88%", "motion": "stretches Se–O antisymmetrically"}, {"frequency_cm-1": 875, "symmetry": "Au (∥ b)", "relative_intensity": 4, "raman_active": false, "kinetic_energy": "O 92%", "motion": "stretches Se–O symmetrically"}, {"frequency_cm-1": 878, "symmetry": "Bu (⊥ b)", "relative_intensity": 12, "raman_active": false, "kinetic_energy": "O 93%", "motion": "stretches Se–O symmetrically"}, {"frequency_cm-1": 899, "symmetry": "Bg", "relative_intensity": null, "raman_active": true, "kinetic_energy": "O 92%", "motion": "stretches Se–O symmetrically"}, {"frequency_cm-1": 924, "symmetry": "Bg", "relative_intensity": null, "raman_active": true, "kinetic_energy": "O 90%", "motion": "stretches Se–O antisymmetrically"}, {"frequency_cm-1": 936, "symmetry": "Ag", "relative_intensity": null, "raman_active": true, "kinetic_energy": "O 94%", "motion": "stretches Se–O symmetrically"}]}, "ground_state": {"method": "r²SCAN", "program": "dft", "energy_above_hull_meV_per_atom": 0, "magnetic_order": "none"}, "notes_on_the_results": {"notes": ["The second strongest line, at 682 cm⁻¹, is 92% as strong as the strongest, so a small error could make them change places.", "The Born charges, as means over directions and each element's atoms, are 6.05 for Hf, 3.14 for Se and −2.05 for O. A line's dipole needn't follow from the mean Born charges, since their principal values run from 1.87 to 4.08 for Se and from −4.64 to −0.89 for O."]}, "run_times": {"this_property": ["r²SCAN DFPT Γ-point phonons, permittivity and Born charges with their ground state (18 atoms, 40 k-points, further k-points of its own for the field's response): 44 s on 16 vCPUs (AMD EPYC)."]}}